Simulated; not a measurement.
{"material": "amorphous Sb₂₅Ge₁₇Si₁₀S₄₈", "family": "chalcogenide glasses", "design": {"Ge": 17, "As": 0, "Sb": 25, "Si": 10, "Ga": 0, "chalcogens": {"S": 100}}, "nominal_atomic_percent": {"Sb": 25, "Ge": 17, "Si": 10, "S": 48.0}, "method": "One small cell of this glass, which a learned potential quenched from the melt. r²SCAN-D3 in the DFT code relaxed the atoms without spin, in a cell whose volume the potential had set, and HSE06 was run on the result. A gap lies between a cell's highest filled and lowest empty levels at Γ. The gap without tail states leaves about four orbitals per hundred atoms out of each band. The formation energy is from the elements' crystals, with no correction. The quench is many orders of magnitude faster than any real melt's, and the glass has no hydrogen or pores, so a deposited film may be denser or lighter. This composition may crystallise or unmix when it is really melted. In tests r²SCAN-D3 lowered the potential's resting cells by 20 to 75 meV/atom, so the potential's structures are approximate.", "check_against_measurements": "None of these values has been checked against measurements.", "atoms_in_the_cell": {"Ge": 14, "S": 39, "Sb": 20, "Si": 8}, "shows_crystalline_order": false, "formation_energy_ev_per_atom": -0.269, "r2scan_gap_ev": 0.838, "r2scan_gap_without_tail_states_ev": 1.586, "hse06_gap_ev": 1.176, "hse06_gap_without_tail_states_ev": 1.977, "relaxation": {"converged": true, "steps": 20, "energy_change_ev": -2.352, "largest_force_left_ev_per_angstrom": 0.054}, "structure_from_the_learned_potential": {"cubic_cell_side_angstrom": 13.152, "positions_angstrom": {"Ge": [[2.097, 3.245, 13.122], [1.357, 8.197, 12.041], [11.337, 12.718, 9.483], [13.091, 2.664, 10.568], [5.313, 7.731, 7.721], [6.642, 7.72, 3.45], [0.072, 7.271, 3.897], [4.03, 5.917, 11.347], [10.257, 3.037, 8.205], [3.627, 12.503, 5.719], [7.12, 3.008, 6.854], [12.976, 9.551, 3.016], [6.243, 1.387, 5.208], [12.226, 5.349, 0.392]], "S": [[8.476, 10.265, 7.026], [5.619, 4.672, 4.019], [8.061, 11.434, 0.186], [0.379, 0.185, 4.956], [4.484, 6.367, 0.392], [0.256, 12.259, 10.594], [6.536, 9.995, 2.729], [1.009, 6.525, 0.352], [2.204, 0.967, 0.221], [12.41, 12.866, 1.65], [11.429, 10.53, 8.569], [5.283, 9.542, 12.528], [4.893, 12.69, 1.888], [5.264, 2.783, 0.66], [12.504, 8.637, 11.068], [10.678, 2.75, 10.662], [5.443, 4.177, 7.804], [10.375, 12.259, 11.575], [7.718, 1.477, 3.528], [7.493, 12.181, 9.727], [9.93, 5.309, 8.754], [1.741, 9.887, 8.81], [7.537, 7.087, 7.711], [3.002, 10.317, 5.8], [5.113, 0.269, 11.631], [8.497, 9.237, 10.48], [6.138, 6.534, 10.733], [7.863, 7.776, 0.417], [2.666, 7.393, 10.397], [5.7, 8.72, 5.498], [8.669, 4.239, 5.761], [8.783, 7.917, 4.465], [8.139, 2.141, 8.606], [5.345, 9.827, 8.732], [11.468, 10.439, 4.449], [10.588, 6.0, 12.096], [5.878, 12.391, 5.668], [12.923, 3.193, 13.0], [0.023, 4.925, 9.979]], "Sb": [[0.642, 10.274, 6.601], [2.673, 6.566, 6.623], [11.308, 12.824, 3.842], [13.056, 7.399, 6.56], [4.09, 2.749, 4.151], [2.729, 12.981, 3.198], [11.359, 5.598, 2.958], [1.895, 10.607, 13.129], [2.926, 0.786, 7.927], [7.898, 3.93, 3.438], [3.342, 3.476, 10.645], [12.836, 3.272, 3.69], [5.977, 2.561, 11.472], [2.737, 6.885, 3.771], [12.22, 10.632, 0.679], [2.463, 10.094, 2.724], [2.135, 4.291, 2.593], [0.129, 1.082, 7.267], [3.217, 3.529, 6.802], [0.055, 3.877, 6.479]], "Si": [[5.978, 7.516, 12.61], [4.325, 0.861, 0.362], [7.401, 10.211, 8.898], [8.592, 11.22, 11.277], [13.115, 10.295, 9.863], [7.714, 8.477, 6.16], [11.114, 4.855, 10.404], [6.944, 9.717, 0.711]]}}, "structure_relaxed_by_dft": {"cubic_cell_side_angstrom": 13.152, "positions_angstrom": {"Ge": [[2.177, 3.512, 0.334], [1.164, 8.431, 12.007], [11.308, 13.06, 9.503], [0.155, 2.868, 10.743], [4.772, 7.944, 7.074], [6.303, 7.802, 3.007], [0.043, 7.211, 3.955], [3.754, 6.113, 11.261], [10.782, 3.349, 8.03], [3.769, 12.428, 5.624], [7.759, 2.529, 6.7], [13.034, 9.497, 2.952], [6.42, 1.297, 4.997], [12.213, 5.381, 0.442]], "S": [[8.501, 9.594, 6.913], [5.469, 4.714, 4.066], [7.892, 11.494, 13.05], [0.563, 13.099, 5.347], [4.27, 6.455, 0.291], [0.111, 12.588, 10.824], [6.639, 10.086, 2.58], [0.848, 6.75, 0.386], [2.235, 1.185, 0.244], [12.374, 12.869, 1.996], [11.497, 10.94, 8.392], [5.117, 9.614, 12.386], [4.849, 12.73, 1.889], [4.987, 3.026, 1.056], [12.407, 8.95, 10.922], [10.861, 2.81, 10.329], [6.687, 2.936, 8.615], [10.153, 12.332, 11.371], [7.715, 1.708, 3.241], [7.307, 12.01, 9.31], [9.892, 5.377, 8.696], [1.728, 10.424, 8.831], [6.617, 6.599, 7.229], [3.041, 10.267, 5.876], [5.381, 0.672, 11.814], [8.44, 9.185, 10.336], [5.877, 6.564, 10.586], [7.635, 7.813, 0.285], [2.534, 7.718, 10.354], [5.58, 8.924, 5.171], [8.699, 4.328, 5.746], [8.425, 7.42, 4.182], [9.614, 1.504, 7.406], [5.203, 9.634, 8.544], [11.47, 10.265, 4.457], [10.474, 5.881, 12.213], [6.083, 12.338, 5.527], [12.881, 3.243, 13.103], [0.049, 5.141, 10.091]], "Sb": [[0.629, 10.285, 6.6], [2.566, 6.273, 6.736], [11.439, 12.686, 4.232], [13.079, 7.419, 6.651], [4.219, 2.857, 5.047], [2.697, 12.898, 3.164], [11.367, 5.487, 3.048], [1.763, 10.751, 0.012], [3.335, 0.513, 8.035], [7.826, 4.173, 3.464], [3.173, 3.626, 10.807], [12.558, 3.06, 3.998], [5.802, 3.094, 11.856], [2.601, 6.405, 3.82], [12.095, 10.715, 0.753], [2.523, 10.077, 2.741], [2.092, 3.693, 3.108], [0.507, 1.022, 7.554], [4.324, 3.3, 7.941], [0.012, 3.831, 6.739]], "Si": [[5.778, 7.587, 12.433], [4.351, 1.045, 0.489], [7.313, 9.96, 8.675], [8.427, 11.237, 10.972], [13.049, 10.723, 9.837], [7.42, 8.054, 5.906], [11.108, 4.98, 10.4], [6.811, 9.823, 0.528]]}}, "run_times": ["a learned potential's quench at 0.5 K/ps in LAMMPS, 4 melts to a run, 4 runs (400 atoms): 6,809 to 6,998 s each on 4 vCPUs (AMD EPYC).", "a learned potential's quench of 6 small cells in LAMMPS (81 atoms): 297 s on 4 vCPUs (AMD EPYC).", "r²SCAN-D3 relaxation, 6 runs (79 to 81 atoms): 72 to 194 s each on 16 vCPUs (AMD EPYC, Intel Xeon).", "r²SCAN-D3 single point, 6 runs (79 to 81 atoms): 8 to 26 s each on 16 vCPUs (AMD EPYC, Intel Xeon).", "HSE06 single point, 6 runs (79 to 81 atoms): 23 to 56 s each on 16 vCPUs (AMD EPYC, Intel Xeon)."]}